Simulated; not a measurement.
{"formula": "Na3TcO5", "space_group": "P3_121", "property": "effective masses", "method": {"name": "r²SCAN without spin–orbit coupling or phonons, as the bare bands' conductivity masses, averaged over each edge's carriers at 300 K", "program": "The DFT code and BoltzTraP2 26.3.1"}, "notes": ["A carrier's mass is the harmonic mean over directions.", "The distance to the next band is the least at one k-point, among the states within 0.1 eV of the edge.", "Values are capped at 50 mₑ. A heavier mass is only rough, and the interpolation's noise can make it far too light.", "Coordinates of k are in the reciprocal axes of the conventional cell.", "The remaining notes are on the crystal's structure and ground state.", "The gap in r²SCAN is typically 20 to 30% too narrow, by our tests."], "caution": "Some of these results are doubtful; see the notes after them.", "structure": {"cell": {"a": 5.473, "c": 13.531}, "sites": [["Na", "3a", 0.2753, 0, "1/3"], ["Na", "6c", 0.0779, 0.3781, 0.9176], ["Tc", "3b", 0.3791, 0, "5/6"], ["O", "3b", 0.7012, 0, "5/6"], ["O", "6c", 0.1649, 0.6625, 0.7705], ["O", "6c", 0.1639, 0.8361, 0.9407]], "relaxed_in": "r²SCAN", "starting_structure": "a guess, made by putting other elements into another crystal's structure, and relaxing or resizing it with learned potentials"}, "values": {"electron_mass_mₑ": 9.4, "electron_masses_by_direction_mₑ": {"in the ab plane": 7.8, "along c": 15}, "electron_density_of_states_mass_mₑ": 11, "effective_density_of_conduction_states_at_300_K_per_cm3": 9e+20, "conduction_bottom_at": "M", "distance_to_the_next_conduction_band_eV": 0.03, "hole_mass_mₑ": 26, "hole_masses_by_direction_mₑ": {"in the ab plane": "over 50", "along c": 9.4}, "hole_density_of_states_mass_mₑ": 29, "effective_density_of_valence_states_at_300_K_per_cm3": 3.9e+21, "valence_top_at": "near k = (0.03, 0.25, 0.44)", "distance_to_the_next_valence_band_eV": 0.0}, "ground_state": {"method": "r²SCAN", "program": "dft", "energy_above_hull_meV_per_atom": 0, "magnetic_order": "none"}, "notes_on_the_results": {"notes": ["Holes, whose edge lies at a point near k = (0.03, 0.25, 0.44): 260 mₑ in the ab plane and 9.42 along c, with a harmonic mean of 26.3. Their density-of-states mass, with all bands and valleys, is 28.9 mₑ. At the edge's own wavevector, the next band lies 0.10 eV lower. Among the states within 0.1 eV of the edge, that vertical distance falls to zero."], "on_the_method": {"known_error": "We have no test on bands as narrow as its electrons' and holes', whose masses depend strongly on the functional, and whose real carriers often hop as small polarons."}}, "run_times": {"this_property": ["r²SCAN single point with band energies, 5 runs (27 atoms, 36 k-points): from 11 s (bands at 19 k-points) to 1.9 min (bands at 320 k-points) on 16 vCPUs (Intel Xeon), summing to 4.8 min.", "r²SCAN single point with band energies (27 atoms, 36 k-points, bands at 1 k-point): 22 s on 4 vCPUs (Intel Xeon).", "BoltzTraP2, band interpolation and Boltzmann transport (27 atoms, 6 bands, 189 irreducible k-points): 4 s on 4 vCPUs (Intel Xeon).", "Together these used 79 vCPU-minutes."]}}